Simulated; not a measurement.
{"reaction": "RuH(O)F3 + H2 → RuH2(O)F2 + HF", "what": "Hydrogenolysis in the gas: one H of H2 takes the place of F on Ru, and that leaves with the other.", "about": "One reaction of two uncharged molecules in the gas. The first is a precursor for atomic layer or chemical vapour deposition, a fragment of one or the product of its earlier exchanges, and the other a co-reactant, etchant, by-product or radical that it may meet. Such reactions run where doses overlap, and are only analogues of those on a surface. The reaction was listed by rule, so the same pair may react faster in another way, and its molecules may never have been made. Each is taken as a monomer, though some, such as BH3 and many of Al's, dimerise. Formulas show which atoms are joined, and no multiple bonds.", "method": {"program": "PySCF 2.15.1, in Gaussian basis sets with density fitting. Elements beyond Kr have scalar-relativistic core potentials, and lighter ones no relativity.", "search": "The learned potential OrbMol-v2 searched each molecule's shapes, conformers and spins. It sought the path from random guesses with the bonds half made, and by drawing the free molecules together, and followed each saddle down on both sides. Isomers of one complex are taken to interconvert freely.", "structures": "The lowest few forms of each molecule and the lowest path's saddles were relaxed in ωB97X-D3(BJ), in def2-TZVP with def2-SVP on C and H. So were that path's intermediates, and the reactants' complex and the deepest one where the potential binds them by over 34 kJ/mol, in one whole spin. That functional also gave the harmonic vibrations (by finite differences), the dipoles, the Mayer bond orders and the Hirshfeld charges, whose free atoms are spherical, spin-restricted Hartree–Fock ones.", "energies": "Single points on those structures in def2-TZVPD, with no counterpoise correction. ωB97M-V is the main method, and each molecule has the spin that is lowest in it. Open shells are unrestricted, and so is a singlet saddle, pair's complex or molecule with a partly filled d shell, where ωB97X-D3(BJ) finds that lower. Those states were tested for stability only in that functional, from which the others start. The d⁰ molecules of Cr, Ru and Os were tested too, unless a doubt says otherwise, but are taken as open shells only where all four functionals prefer that by 8 kJ/mol or more, since exact exchange favours it. Other singlet molecules are restricted and untested. r²SCAN has no exact exchange, and usually puts barriers too low. Spin–orbit coupling is left out, but for the levels of free O, OH and halogen atoms, which are from separate first-order PBE0 runs in our DFT code.", "CCSD(T)": "On restricted Hartree–Fock orbitals with a frozen core, in def2-TZVPP, plus MP2's change on going to def2-QZVPP. It isn't extrapolated to a complete basis. Transition metals' outer s and p shells, and the d shells of Ga to Br and In to I, are correlated in these valence bases with no counterpoise correction, which overbinds their saddles and complexes (by up to 26 kJ/mol, or 39%, in a few tests in MP2).", "thermal_terms": "Ideal gases at 1 bar, of rigid rotors with unscaled harmonic vibrations, each in one conformer. The entropy of modes under about 100 cm⁻¹ is damped by Grimme's formula. All the methods share these terms.", "rates": "Transition-state theory from the free reactants over each saddle, with Eckart's tunnelling. That is in series with their meeting, as hard spheres 5 Å across, and with the products' parting, by detailed balance with such a meeting (or for a single product, with its falling apart at kT/h). They're forward rates, in the limit of high pressure, with any complex in a steady state. An error of 10 kJ/mol changes one eightfold at 300 °C. The shared entropies' error can be tenfold too, and isn't in the spread."}, "known_errors": ["Against measurements on small molecules, ωB97M-V missed three of our five marks. Its reaction enthalpies are off by 7 kJ/mol on average (8%) in 27 cases with no transition metal, which passed, and by 20 (24%) in 14 with one, which missed. Its 16 rates of abstraction are off threefold on average, which passed. Its 12 other rates are off twentyfold, and their changes between like cases by 106%, which missed. The worst are its only two of transition metals: Ti(NMe2)4 with NH3 is ten million times too slow, for no known reason, and Fe(CO)4 with H2, which changes spin, 20,000 times too fast. Its 20 activation energies are off by 7 kJ/mol (42%), which missed. In that order CCSD(T), which lacks that Ti case, is off by 6%, 16%, elevenfold, eightfold and 21%. Four more cases have no calculated rate. Nearly all the rates are of silanes and germanes, and none is of Mo, W, Ru, Rh or Ir, nor of an exchange between centres, a silylation, an addition to an oxo or a transfer of O.", "In 47 random cases with a rate, most of them small, a separate search from other random starts gave one over ten times higher in 1 (2%), by 300,000 times, and over ten times lower in 2.", "DFT refines only the potential's lowest saddle for a stage, unless that fails. "], "molecules": {"RuH(O)F3": {"spin": "singlet", "reacting_bonds": ["Ru–F 1.85 Å, order 0.79"], "charges_e": ["Ru +0.88"], "dipole_D": 2.66, "symmetry_number": 1}, "H2": {"spin": "singlet", "reacting_bonds": ["H–H 0.76 Å, order 1.00"], "dipole_D": 0.0, "symmetry_number": 2}, "RuH2(O)F2": {"search": "This form is from a further search, which made its ligands change places. It's 14 kJ/mol under the first search's in ωB97M-V, from which the path was sought.", "spin": "singlet", "reacting_bonds": ["Ru–H 1.57 Å, order 0.88"], "charges_e": ["Ru +0.75"], "dipole_D": 3.32, "symmetry_number": 1}, "HF": {"spin": "singlet", "reacting_bonds": ["H–F 0.93 Å, order 0.97"], "dipole_D": 1.9, "symmetry_number": 1}}, "reaction_enthalpy_at_298_K_kJ_mol": {"ωB97M-V": -55.3, "PW6B95-D3(BJ)": -45.7, "PBE0-D3(BJ)": -51.9, "r²SCAN-D4": -19.4, "CCSD(T)": -55.1, "range": "35.9 kJ/mol, 79% of their mean size", "signs": "agree"}, "of_which_zero_point_kJ_mol": 10.9, "reaction_entropy_at_298_K_J_mol_K": 26.1, "ωB97M-V_reaction_free_energy_at_1_bar_kJ_mol": {"100 °C": -65.1, "200 °C": -67.5, "300 °C": -69.8, "400 °C": -72.0}, "paths": [{"whole_spin": "singlet", "tries": 192, "path": "The lowest found. A lower one may exist.", "stages": [{"saddle_between": "the reactants' complex and the products' complex, by descents in DFT", "imaginary_mode_cm-1": "1012i", "enthalpy_over_the_free_reactants_at_298_K_kJ_mol": {"ωB97M-V": 106.6, "PW6B95-D3(BJ)": 105.5, "PBE0-D3(BJ)": 96.4, "r²SCAN-D4": 94.1, "CCSD(T)": 97.1, "range": "12.5 kJ/mol, 13% of their mean size", "signs": "agree"}, "of_which_zero_point_kJ_mol": 12.1, "entropy_at_298_K_J_mol_K": -117.9, "parting": ["Ru–F 2.07 Å, order 0.48", "H–H 0.92 Å, order 0.49"], "forming": ["Ru–H 1.82 Å, order 0.42", "H–F 1.33 Å, order 0.24"], "other_bonds_between_the_two": ["Ru–H 1.88 Å, order 0.22"], "charge_on_the_first_reactants_atoms_e": -0.08, "structure_Å": "Ru 0.00 0.00 0.00; F -0.77 1.29 -1.42; F -0.93 1.25 1.03; F -1.48 -1.06 0.29; H -0.04 -0.68 -1.40; O 1.28 -0.73 0.61; H 0.49 1.49 -1.03; H 1.21 1.27 -0.50"}], "lowest_complexes_found": [{"what": "the products' complex", "enthalpy_over_the_free_reactants_at_298_K_kJ_mol": {"ωB97M-V": -83.1, "PW6B95-D3(BJ)": -71.3, "PBE0-D3(BJ)": -78.6, "r²SCAN-D4": -45.7, "range": "37.4 kJ/mol, 54% of their mean size", "signs": "agree"}, "entropy_at_298_K_J_mol_K": -86.4, "parting": ["Ru–F 3.47 Å, order 0.03", "H–H 2.32 Å, order 0.00"], "forming": ["Ru–H 1.57 Å, order 0.86", "H–F 0.95 Å, order 0.91"], "charge_on_the_first_reactants_atoms_e": -0.17}]}], "rates": {"°C": [100, 200, 300, 400], "log10_rate_constant_cm3_per_molecule_and_s": {"ωB97M-V": [-27.2, -24.0, -21.9, -20.4], "PW6B95-D3(BJ)": [-27.0, -23.9, -21.8, -20.3], "PBE0-D3(BJ)": [-25.7, -22.9, -21.0, -19.6], "r²SCAN-D4": [-25.4, -22.6, -20.8, -19.4], "CCSD(T)": [-25.8, -22.9, -21.0, -19.7], "range": [1.8, 1.4, 1.1, 1.0]}, "ωB97M-V_log10_chance_per_collision": [-18.4, -15.2, -13.2, -11.7], "ωB97M-V_limited_at_300_°C_by": "a saddle", "ωB97M-V_tunnelling_factor_at_the_highest_saddle": [2.1, 1.5, 1.3, 1.2]}, "doubts": ["Some of these results are doubtful; see the notes after them."], "notes_on_the_results": {"doubts": ["In ωB97X-D3(BJ) RuH(O)F3 has a triplet form at least 104 kJ/mol lower, in which a new H–O bond has formed, so it may not last.", "In ωB97X-D3(BJ) RuH2(O)F2 has a singlet form at least 126 kJ/mol lower, in which a new H–O bond has formed, so it may not last."]}, "run_times": ["search over shapes, conformers and spins, with the learned potential OrbMol-v2, 4 runs (2 to 6 atoms): 12 to 29 s each on 4 vCPUs (AMD EPYC, Intel Xeon).", "ωB97X-D3(BJ) relaxations and vibrations, and single points in four functionals, in PySCF, 4 runs (6 atoms): 789 to 2,279 s each on 16 vCPUs (AMD EPYC).", "ωB97X-D3(BJ) relaxations and vibrations, and single points in four functionals, in PySCF, 2 runs (2 atoms): 8 to 10 s each on 4 vCPUs (AMD EPYC).", "search for a reaction's path, with the learned potential OrbMol-v2, 2 runs (8 atoms): 179 to 230 s each on 16 vCPUs (AMD EPYC).", "ωB97X-D3(BJ) saddle search and vibrations, and single points in four functionals, in PySCF (8 atoms): 878 s on 8 vCPUs (AMD EPYC).", "ωB97X-D3(BJ) relaxation of a complex, its vibrations, and single points in four functionals, in PySCF (8 atoms): 317 s on 8 vCPUs (AMD EPYC).", "CCSD(T) in a triple-zeta basis, and MP2 in that and a quadruple-zeta one, in PySCF, 3 runs (6 to 8 atoms): 260 to 609 s each on 8 vCPUs (AMD EPYC).", "CCSD(T) in a triple-zeta basis, and MP2 in that and a quadruple-zeta one, in PySCF, 2 runs (2 atoms): 4 s each on 4 vCPUs (AMD EPYC).", "search for forms with the ligands in other places, with the learned potential OrbMol-v2, 2 runs (6 atoms): 17 to 40 s each on 4 vCPUs (AMD EPYC, Intel Xeon)."]}